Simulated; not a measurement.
{"material": "C2/c LuNbO₄(22-1) on R-3m Ca₂PI(0001)", "family": "junctions of semiconductors and insulators", "design": {"substrate": "Ca2PI", "film": "LuNbO4", "fit": 1}, "method": "One abrupt interface between two stoichiometric slabs in vacuum, at 0 K, with the film strained to the substrate. Indices are on the axes of each space group's standard setting. Each crystal was relaxed beforehand in r²SCAN+rVV10 in VASP. The learned potential PET-MAD ranked its faces and endings, and with D3 chose the arrangement, and but for magnetic metals and some other magnets set the film's thinning and inner displacements and each slab's far face, which DFT holds as they are. r²SCAN+rVV10 in our DFT code (PAW, 480 eV, dipole correction) relaxed up to 6 Å on each side of the interface, and the same atoms of each slab alone, for up to three pairs of endings. The values are those of the pair with the highest work of separation less the cost of its two cuts, which is the potential's less what the bare slabs gain in DFT. Band edges are those of the unstrained bulk crystals in HSE06, plus any spin–orbit shift from r²SCAN in VASP, lined up by the atoms' potentials in each slab's middle, and followed to the interface along any field there.", "check_against_measurements": {"summary": "The valence offsets were compared with published measurements on 103 pairs, whatever face was measured, and the conduction offsets on 40, many of them derived from measured gaps. They were 0.91 and 0.93 eV off (root mean square). Half of the valence offsets were within 0.38 eV, but 19 missed by over 1 eV, and the worst by 3.9 eV. Sorted afterwards, those with a face that is said to be made neutral by a partly filled plane, or with a warning of a field, did no better than predicting no change, and those with a gap of over 6 eV were about 1.2 eV off. The work and the dipole are unchecked. About a fifth of the library was added after this comparison: most of its magnets, ordered alloys and semimetals, every crystal of over 24 atoms, and those with Pr, Nd or a noble gas.", "properties": {"valence offset": {"bar": "missed, with a mean error in a change of 0.92 eV, against a bar of 0.35 and 1.76 for predicting no change", "least_change_taken_as_resolved": "0.95 eV"}, "conduction offset": {"bar": "missed, with a mean error in a change of 0.70 eV, against a bar of 0.35 and 1.42 for predicting no change", "least_change_taken_as_resolved": "0.95 eV"}}}, "known_limit": "Where our DFT code holds a lanthanide's 4f shell in the core, it uses pslibrary's PAW files with an added f projector. That projector was set by agreement with VASP, so a repeat in VASP isn't wholly independent. Our DFT code often warns that a k-mesh, which is shifted off Γ, lacks the crystal's symmetry. For 107 bulk crystals with that warning, the HSE06 gaps were within 0.1 eV of VASP's. Its effect on the slabs is untested.", "warnings": ["The 4f electrons of Lu are held in the core, as for a trivalent atom, by pslibrary's PAW files with an added f projector that was set by agreement with VASP.", "Nothing tests how far the two crystals would react in time, or whether this interface could be grown. Other faces, endings or oxygen contents can give very different values."], "caution": "Some of these results are doubtful; see the notes after them.", "substrate": {"formula": "Ca2PI", "space_group": "R-3m", "lattice_lengths_A": [4.289, 4.289, 22.14], "face": "(0001)", "cells_in_the_ending": 2, "outer_planes_before_relaxing": "I, Ca₂ at 2.3 Å", "on_the_relaxed_bare_face": "each element's outermost atom lies at a depth of 0.0 Å for I, 2.1 Å for Ca and 3.4 Å for P", "hse06_gap_eV": 2.32, "r2scan_rvv10_gap_without_spin_orbit_coupling_eV": 1.91, "spin_orbit_coupling_included": true, "bare_ionisation_energy_eV": 5.37, "bare_electron_affinity_eV": 3.04}, "film": {"formula": "LuNbO4", "space_group": "C2/c", "lattice_lengths_A": [6.954, 10.71, 5.019], "face": "(22-1)", "cells_in_the_ending": 1, "outer_planes_before_relaxing": "O, O₃ at 1.1 Å, Lu₂Nb₂ at 1.7 Å, O₃ at 2.3 Å", "on_the_relaxed_bare_face": "each element's outermost atom lies at a depth of 0.0 Å for O, 1.7 Å for Nb and 1.9 Å for Lu", "note": "The lattice lengths are the unstrained crystal's, and the bare levels the strained film's.", "hse06_gap_eV": 5.2, "r2scan_rvv10_gap_without_spin_orbit_coupling_eV": 4.1, "spin_orbit_coupling_included": true, "bare_ionisation_energy_eV": 8.28, "bare_electron_affinity_eV": 3.07}, "fit": "2 cells of LuNbO₄(22-1) on 6 of Ca₂PI(0001), with [102] along [1-100], in 95.6 Å² and 240 atoms; the film is strained by +1.2% and −0.5% in the plane and +0.4% along its normal", "values": {"valence_offset_eV": -2.87, "conduction_offset_eV": 0.01, "work_of_separation_J_per_m2": 0.62, "shortest_distance_across_A": 2.44, "interface_dipole_eV": 0.04, "alignment": "between types I and II, as the two conduction edges are nearly level"}, "standard_errors": {}, "definitions": {"valence_offset_eV": "The film's valence edge less the substrate's.", "conduction_offset_eV": "The film's conduction edge less the substrate's.", "work_of_separation_J_per_m2": "The energy to part the interface into two relaxed slabs, with the film still strained.", "shortest_distance_across_A": "The shortest distance between an atom of the substrate and one of the film.", "interface_dipole_eV": "How far joining raises the film's levels against the substrate's, from where a common vacuum level puts them."}, "search": ["the learned potential PET-MAD, with D3's dispersion, relaxed 32 placings, and has a work of separation of 0.66 J/m² for this one", "Ca₂PI(0001) is made neutral by a partly filled outer plane, and ends, before relaxing and in 2 cells of its face, in I, Ca₂ at 2.3 Å", "LuNbO₄ ends, before relaxing and in one cell of its face, in O, O₃ at 1.1 Å, Lu₂Nb₂ at 1.7 Å, O₃ at 2.3 Å"], "other_endings": [], "bonding": "shortest distance across 2.44 Å (O–Ca, the film's atom first); contacts within 1.17 times their covalent radii and 0.7 Å of both atoms' shortest: O–Ca 2.1 per nm² at 2.44 Å, Lu–I 4.2 per nm² at 2.99–3.29 Å", "structure": {"cell_A": [[-6.434, -3.714, 0.0], [6.434, -11.143, 0.0], [0.0, 0.0, 57.6]], "symbols": "I Ca Ca P P Ca Ca I I Ca Ca P P Ca Ca I I Ca Ca P P Ca Ca I I Ca Ca P P Ca Ca I I Ca Ca P P Ca Ca I I Ca Ca P P Ca Ca I I Ca Ca P P Ca Ca I I Ca Ca P P Ca Ca I I Ca Ca P P Ca Ca I O O O O Nb Lu Lu Nb O O O O O O O O Nb Lu Lu Nb O O O O O O O O Nb Lu Lu Nb O O O O O O O O Nb Lu Lu Nb O O O O O O O O Nb Lu Lu Nb O O O O O O O O Nb Lu Lu Nb O O O O O O O O Nb Lu Lu Nb O O O O O O O O Nb Lu Lu Nb O O O O O O O O Nb Lu Lu Nb O O O O O O O O Nb Lu Lu Nb O O O O O O O O Nb Lu Lu Nb O O O O O O O O Nb Lu Lu Nb O O O O O O O O Nb Lu Lu Nb O O O O O O O O Nb Lu Lu Nb O O O O", "substrate_atoms": 72, "positions_from_the_learned_potential_A": [[2.02, -6.26, 7.0], [0.1, -7.37, 9.22], [4.15, -7.51, 9.05], [2.14, -8.67, 10.67], [-2.14, -8.67, 10.43], [-0.06, -9.94, 11.91], [2.19, -6.17, 11.99], [4.29, -7.43, 14.22], [-0.0, -7.43, 14.22], [2.14, -8.67, 16.5], [-2.14, -8.67, 16.5], [2.14, -6.19, 17.91], [-0.0, -9.91, 17.91], [-0.0, -7.43, 19.32], [4.29, -7.43, 19.32], [-2.14, -8.67, 21.6], [2.14, -8.67, 21.6], [2.14, -6.1, 23.93], [-0.02, -9.88, 23.82], [-2.12, -11.12, 25.18], [-0.07, -7.46, 25.23], [-0.03, -4.98, 26.63], [-2.1, -8.81, 26.98], [1.85, -6.47, 28.49], [-0.13, -2.55, 7.0], [-2.04, -3.66, 9.22], [2.01, -3.8, 9.05], [-0.01, -4.96, 10.67], [-4.29, -4.95, 10.43], [-2.2, -6.23, 11.91], [0.05, -2.45, 11.99], [2.14, -3.71, 14.22], [-2.14, -3.71, 14.22], [0.0, -4.95, 16.5], [-4.29, -4.95, 16.5], [-0.0, -2.48, 17.91], [-2.14, -6.19, 17.91], [-2.14, -3.71, 19.32], [2.14, -3.71, 19.32], [-4.29, -4.95, 21.6], [-0.0, -4.95, 21.6], [0.05, -2.5, 23.97], [-2.23, -6.2, 23.99], [-4.27, -7.39, 25.47], [-2.19, -3.7, 25.36], [4.33, -12.33, 26.66], [-4.37, -4.78, 27.04], [-0.1, -2.68, 28.78], [4.16, -9.98, 7.0], [2.25, -11.09, 9.22], [-0.14, -0.08, 9.05], [-2.15, -1.25, 10.67], [0.0, -12.38, 10.43], [-4.34, -2.51, 11.91], [4.34, -9.88, 11.99], [6.43, -11.14, 14.22], [2.14, -11.14, 14.22], [4.29, -12.38, 16.5], [0.0, -12.38, 16.5], [4.29, -9.91, 17.91], [2.14, -13.62, 17.91], [2.14, -11.14, 19.32], [6.43, -11.14, 19.32], [-0.0, -12.38, 21.6], [4.29, -12.38, 21.6], [4.32, -9.91, 23.83], [-4.26, -2.52, 23.88], [-6.4, -3.7, 25.27], [2.15, -11.17, 25.22], [2.14, -8.67, 26.48], [0.01, -12.35, 26.62], [4.27, -9.7, 28.42], [-1.89, -4.01, 50.6], [-4.67, -4.07, 49.52], [2.29, -12.14, 49.51], [-0.7, -13.64, 49.36], [1.19, -13.56, 48.93], [1.39, -2.45, 48.7], [4.32, -11.67, 48.69], [-1.91, -4.38, 48.92], [-0.02, -4.2, 48.41], [-3.05, -5.83, 48.14], [-2.42, -2.7, 48.14], [-0.09, -1.04, 47.72], [1.43, -13.54, 47.07], [3.93, -11.6, 46.6], [1.35, -2.99, 46.56], [-1.71, -4.54, 46.21], [0.13, -4.37, 45.96], [-3.01, -2.67, 45.94], [-2.94, -6.4, 45.88], [0.27, -0.89, 45.86], [-4.31, -4.49, 45.49], [-0.86, -2.3, 45.24], [-0.36, -14.14, 45.19], [2.2, -12.32, 44.73], [0.43, -4.38, 44.13], [-3.45, -6.29, 43.69], [-2.91, -3.28, 43.65], [0.5, -1.05, 43.36], [-4.06, -4.66, 43.04], [5.61, -10.31, 42.98], [-0.78, -2.91, 42.95], [2.45, -12.28, 42.89], [4.33, -12.17, 42.57], [1.3, -13.66, 42.27], [-1.37, -5.08, 42.24], [1.18, -3.27, 41.8], [-3.8, -4.62, 41.2], [-1.24, -2.81, 40.76], [5.72, -10.94, 40.73], [2.7, -12.43, 40.43], [-1.86, -1.18, 40.11], [-1.83, -4.98, 40.05], [-5.01, -3.15, 40.02], [1.44, -3.24, 39.96], [-3.12, -6.84, 39.64], [0.29, -4.61, 39.34], [0.83, -1.61, 39.31], [-3.05, -3.51, 38.87], [-1.6, -1.14, 38.27], [0.96, -14.2, 37.83], [-1.72, -5.61, 37.8], [1.69, -3.39, 37.5], [-2.87, -7.0, 37.18], [0.37, -1.51, 37.12], [0.41, -5.25, 37.09], [-2.79, -3.48, 37.03], [-0.91, -3.37, 36.71], [-3.94, -4.85, 36.41], [3.04, -12.99, 36.38], [5.59, -11.18, 35.95], [-2.62, -6.92, 35.34], [-0.05, -5.14, 34.87], [0.45, -2.1, 34.84], [-2.54, -3.62, 34.55], [-0.68, -3.51, 34.24], [2.54, -12.86, 34.19], [-3.86, -5.45, 34.13], [5.91, -11.16, 34.14], [-5.12, -3.59, 33.89], [-1.73, -1.36, 33.46], [2.1, -3.94, 33.43], [-1.93, -5.81, 33.04], [-0.34, -3.37, 32.39], [-4.43, -5.41, 31.77], [-3.81, -2.36, 31.93], [-0.24, -0.18, 31.42], [-4.79, -3.72, 30.95], [1.66, -3.89, 31.33], [-1.75, -1.96, 31.37], [-1.69, -5.71, 31.2], [3.51, -11.27, 30.91], [0.61, -12.65, 30.44], [-2.33, -4.08, 30.63], [-4.62, -3.78, 29.15], [1.33, -9.58, 50.6], [-1.45, -9.64, 49.52], [-0.93, -6.57, 49.51], [-3.92, -8.06, 49.36], [-2.03, -7.99, 48.93], [4.61, -8.02, 48.7], [1.1, -6.1, 48.69], [1.31, -9.95, 48.92], [3.19, -9.77, 48.41], [0.17, -11.4, 48.14], [0.8, -8.27, 48.14], [3.13, -6.61, 47.72], [-1.78, -7.97, 47.07], [0.71, -6.03, 46.6], [4.57, -8.56, 46.56], [1.5, -10.11, 46.21], [3.35, -9.94, 45.96], [0.21, -8.24, 45.94], [0.28, -11.97, 45.88], [3.49, -6.46, 45.86], [-1.09, -10.06, 45.49], [2.36, -7.87, 45.24], [-3.58, -8.57, 45.19], [-1.02, -6.75, 44.73], [3.65, -9.95, 44.13], [-0.23, -11.86, 43.69], [0.3, -8.85, 43.65], [3.72, -6.62, 43.36], [-0.84, -10.23, 43.04], [2.4, -4.74, 42.98], [2.43, -8.48, 42.95], [-0.76, -6.71, 42.89], [1.11, -6.6, 42.57], [-1.92, -8.09, 42.27], [1.85, -10.65, 42.24], [4.4, -8.84, 41.8], [-0.58, -10.19, 41.2], [1.97, -8.38, 40.76], [2.51, -5.37, 40.73], [-0.51, -6.86, 40.43], [1.36, -6.76, 40.11], [1.38, -10.55, 40.05], [-1.8, -8.72, 40.02], [4.66, -8.81, 39.96], [0.1, -12.41, 39.64], [3.5, -10.18, 39.34], [4.05, -7.18, 39.31], [0.17, -9.08, 38.87], [1.62, -6.71, 38.27], [-2.26, -8.62, 37.83], [1.49, -11.18, 37.8], [4.91, -8.96, 37.5], [0.35, -12.57, 37.18], [3.59, -7.08, 37.12], [3.62, -10.82, 37.09], [0.43, -9.05, 37.03], [2.3, -8.94, 36.71], [-0.72, -10.42, 36.41], [-0.18, -7.42, 36.38], [2.37, -5.61, 35.95], [0.61, -12.48, 35.34], [3.17, -10.69, 34.86], [3.67, -7.68, 34.82], [0.68, -9.19, 34.56], [2.54, -9.08, 34.2], [-0.68, -7.31, 34.2], [-0.63, -11.01, 34.13], [2.67, -5.6, 34.12], [-1.92, -9.16, 33.86], [1.47, -6.96, 33.47], [5.36, -9.51, 33.42], [1.32, -11.32, 33.01], [2.91, -8.94, 32.35], [-1.18, -10.95, 31.74], [-0.59, -7.95, 31.89], [2.9, -5.76, 31.52], [-1.67, -9.27, 30.99], [4.98, -9.45, 31.33], [1.45, -7.54, 31.33], [1.62, -11.24, 31.17], [0.18, -5.61, 30.92], [-2.71, -7.15, 30.46], [1.1, -9.62, 30.47], [-1.48, -9.37, 29.2]], "relaxed_positions_A": [[2.02, -6.26, 7.0], [0.1, -7.37, 9.22], [4.15, -7.51, 9.05], [2.14, -8.67, 10.67], [-2.14, -8.67, 10.43], [-0.06, -9.94, 11.91], [2.19, -6.17, 11.99], [4.29, -7.43, 14.22], [0.0, -7.43, 14.22], [2.14, -8.67, 16.5], [-2.14, -8.67, 16.5], [2.14, -6.19, 17.91], [0.0, -9.91, 17.91], [0.0, -7.43, 19.32], [4.29, -7.43, 19.32], [-2.14, -8.67, 21.6], [2.14, -8.67, 21.6], [2.13, -6.1, 23.91], [-0.03, -9.87, 23.79], [-2.13, -11.12, 25.16], [-0.07, -7.46, 25.24], [-0.03, -4.99, 26.63], [-2.11, -8.82, 26.94], [1.84, -6.5, 28.52], [-0.13, -2.55, 7.0], [-2.04, -3.66, 9.22], [2.01, -3.8, 9.05], [-0.01, -4.96, 10.67], [-4.29, -4.95, 10.43], [-2.2, -6.23, 11.91], [0.05, -2.45, 11.99], [2.14, -3.71, 14.22], [-2.14, -3.71, 14.22], [0.0, -4.95, 16.5], [-4.29, -4.95, 16.5], [0.0, -2.48, 17.91], [-2.14, -6.19, 17.91], [-2.14, -3.71, 19.32], [2.14, -3.71, 19.32], [-4.29, -4.95, 21.6], [0.0, -4.95, 21.6], [0.05, -2.5, 23.96], [-2.23, -6.2, 23.98], [-4.27, -7.39, 25.47], [-2.2, -3.71, 25.37], [4.33, -12.32, 26.62], [-4.39, -4.78, 27.0], [-0.1, -2.69, 28.83], [4.16, -9.98, 7.0], [2.25, -11.09, 9.22], [-0.14, -0.08, 9.05], [-2.15, -1.25, 10.67], [0.0, -12.38, 10.43], [-4.34, -2.51, 11.91], [4.34, -9.88, 11.99], [6.43, -11.14, 14.22], [2.14, -11.14, 14.22], [4.29, -12.38, 16.5], [0.0, -12.38, 16.5], [4.29, -9.91, 17.91], [2.14, -13.62, 17.91], [2.14, -11.14, 19.32], [6.43, -11.14, 19.32], [0.0, -12.38, 21.6], [4.29, -12.38, 21.6], [4.31, -9.91, 23.79], [-4.26, -2.53, 23.85], [-6.41, -3.71, 25.24], [2.15, -11.17, 25.2], [2.15, -8.68, 26.46], [-0.01, -12.36, 26.52], [4.3, -9.68, 28.43], [-1.88, -4.01, 50.56], [-4.66, -4.07, 49.47], [2.3, -12.14, 49.47], [-0.69, -13.64, 49.31], [1.2, -13.57, 48.89], [1.4, -2.45, 48.66], [4.33, -11.67, 48.65], [-1.9, -4.38, 48.88], [-0.01, -4.2, 48.37], [-3.04, -5.83, 48.1], [-2.41, -2.7, 48.1], [-0.08, -1.04, 47.67], [1.44, -13.54, 47.03], [3.94, -11.61, 46.56], [1.36, -2.99, 46.52], [-1.7, -4.54, 46.17], [0.14, -4.37, 45.91], [-3.0, -2.67, 45.9], [-2.93, -6.4, 45.84], [0.28, -0.89, 45.82], [-4.3, -4.49, 45.45], [-0.85, -2.3, 45.2], [-0.35, -14.15, 45.15], [2.21, -12.32, 44.69], [0.44, -4.38, 44.08], [-3.44, -6.29, 43.65], [-2.9, -3.28, 43.61], [0.51, -1.05, 43.32], [-4.05, -4.66, 43.0], [5.62, -10.32, 42.94], [-0.77, -2.91, 42.91], [2.46, -12.28, 42.85], [4.34, -12.17, 42.53], [1.31, -13.66, 42.22], [-1.36, -5.08, 42.2], [1.19, -3.27, 41.76], [-3.79, -4.62, 41.15], [-1.24, -2.81, 40.72], [5.73, -10.95, 40.68], [2.71, -12.44, 40.39], [-1.85, -1.18, 40.07], [-1.83, -4.98, 40.01], [-5.0, -3.15, 39.98], [1.45, -3.24, 39.92], [-3.11, -6.84, 39.6], [0.3, -4.61, 39.29], [0.84, -1.61, 39.27], [-3.04, -3.51, 38.83], [-1.59, -1.14, 38.23], [0.97, -14.2, 37.79], [-1.71, -5.61, 37.76], [1.7, -3.39, 37.46], [-2.86, -7.0, 37.14], [0.38, -1.51, 37.08], [0.42, -5.25, 37.05], [-2.78, -3.48, 36.99], [-0.9, -3.37, 36.67], [-3.93, -4.85, 36.37], [3.04, -12.99, 36.34], [5.6, -11.18, 35.9], [-2.61, -6.93, 35.31], [-0.04, -5.15, 34.86], [0.48, -2.12, 34.84], [-2.53, -3.62, 34.54], [-0.67, -3.52, 34.22], [2.55, -12.86, 34.16], [-3.85, -5.45, 34.11], [5.92, -11.15, 34.09], [-5.1, -3.59, 33.88], [-1.72, -1.37, 33.48], [2.09, -3.94, 33.42], [-1.91, -5.8, 33.06], [-0.34, -3.38, 32.38], [-4.43, -5.41, 31.82], [-3.78, -2.34, 31.96], [-0.25, -0.17, 31.5], [-4.77, -3.71, 31.0], [1.67, -3.88, 31.33], [-1.74, -1.95, 31.39], [-1.68, -5.7, 31.22], [3.52, -11.25, 30.92], [0.62, -12.68, 30.51], [-2.35, -4.07, 30.68], [-4.62, -3.81, 29.22], [1.34, -9.58, 50.56], [-1.44, -9.64, 49.47], [-0.92, -6.57, 49.47], [-3.91, -8.07, 49.31], [-2.02, -7.99, 48.89], [4.62, -8.02, 48.66], [1.11, -6.1, 48.65], [1.32, -9.95, 48.88], [3.2, -9.78, 48.37], [0.18, -11.4, 48.1], [0.81, -8.28, 48.1], [3.14, -6.61, 47.67], [-1.77, -7.97, 47.03], [0.72, -6.03, 46.56], [4.57, -8.56, 46.52], [1.51, -10.12, 46.17], [3.36, -9.94, 45.91], [0.22, -8.24, 45.9], [0.29, -11.98, 45.84], [3.5, -6.47, 45.82], [-1.08, -10.06, 45.45], [2.37, -7.88, 45.2], [-3.57, -8.57, 45.15], [-1.01, -6.75, 44.69], [3.65, -9.95, 44.08], [-0.22, -11.86, 43.65], [0.31, -8.85, 43.61], [3.72, -6.62, 43.32], [-0.83, -10.23, 43.0], [2.4, -4.74, 42.94], [2.44, -8.48, 42.91], [-0.75, -6.71, 42.85], [1.12, -6.6, 42.53], [-1.91, -8.09, 42.22], [1.85, -10.65, 42.2], [4.41, -8.85, 41.76], [-0.57, -10.19, 41.15], [1.98, -8.39, 40.72], [2.52, -5.37, 40.68], [-0.51, -6.86, 40.39], [1.37, -6.76, 40.07], [1.39, -10.56, 40.01], [-1.79, -8.72, 39.98], [4.67, -8.81, 39.92], [0.11, -12.41, 39.6], [3.51, -10.18, 39.29], [4.06, -7.18, 39.27], [0.18, -9.09, 38.83], [1.63, -6.71, 38.23], [-2.25, -8.63, 37.79], [1.5, -11.19, 37.76], [4.92, -8.96, 37.46], [0.36, -12.57, 37.14], [3.6, -7.08, 37.08], [3.63, -10.82, 37.05], [0.44, -9.05, 36.99], [2.31, -8.94, 36.67], [-0.72, -10.43, 36.37], [-0.17, -7.42, 36.34], [2.38, -5.61, 35.9], [0.61, -12.48, 35.31], [3.18, -10.71, 34.85], [3.69, -7.7, 34.81], [0.68, -9.19, 34.53], [2.55, -9.09, 34.18], [-0.67, -7.31, 34.17], [-0.62, -11.01, 34.09], [2.68, -5.59, 34.08], [-1.9, -9.16, 33.85], [1.47, -6.96, 33.47], [5.34, -9.5, 33.43], [1.34, -11.31, 33.03], [2.91, -8.94, 32.33], [-1.19, -10.96, 31.78], [-0.57, -7.93, 31.92], [2.9, -5.75, 31.56], [-1.66, -9.27, 31.03], [4.99, -9.46, 31.33], [1.44, -7.53, 31.35], [1.64, -11.24, 31.19], [0.19, -5.6, 30.95], [-2.7, -7.13, 30.52], [1.07, -9.62, 30.53], [-1.52, -9.36, 29.25]], "largest_force_eV_per_A": 0.019}, "notes_on_the_results": {"warnings": ["Ca₂PI's bare levels, and so the dipole, are those of its partly filled plane, and may be far from a real surface's. So may the line-up, where the crystals hardly bond."]}, "run_times": ["structure search with the learned potential PET-MAD and D3 (240 atoms): 733 s on 16 vCPUs (AMD EPYC).", "r²SCAN+rVV10 potentials and edges of a bulk crystal in our DFT code (4 atoms): 6 s on 16 vCPUs (AMD EPYC).", "HSE06 band edges of a bulk crystal in our DFT code (4 atoms): 7 s on 16 vCPUs (AMD EPYC).", "r²SCAN+rVV10 potentials and edges of a bulk crystal in our DFT code (12 atoms): 8 s on 16 vCPUs (AMD EPYC).", "HSE06 band edges of a bulk crystal in our DFT code (12 atoms): 42 s on 16 vCPUs (AMD EPYC).", "r²SCAN+rVV10 relaxation of a slab in our DFT code, 2 runs (168 to 240 atoms): 1,144 to 3,368 s each on 16 vCPUs (AMD EPYC, Intel Xeon).", "r²SCAN+rVV10 single point of a slab in our DFT code (240 atoms): 1,415 s on 60 vCPUs (Intel Xeon).", "r²SCAN+rVV10 relaxation of a slab in our DFT code (72 atoms): 58 s on 16 vCPUs (AMD EPYC).", "r²SCAN+rVV10 single point of a slab in our DFT code (72 atoms): 50 s on 16 vCPUs (AMD EPYC).", "r²SCAN+rVV10 single point of a slab in our DFT code (168 atoms): 627 s on 16 vCPUs (Intel Xeon)."]}